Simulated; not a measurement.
{"reaction": "Ru(EtCp)(dmpd) + N2H4 → Ru(NH2NH)(dmpd) + EtCpH", "what": "Protolysis in the gas: the NH2NH of N2H4 takes the place of EtCp on Ru, and that leaves with its H.", "abbreviations": {"dmpd": "2,4-dimethylpentadienyl, C7H11", "EtCpH": "1-ethylcyclopentadiene, C7H10", "EtCp": "ethylcyclopentadienyl, C7H9"}, "about": "One reaction of two uncharged molecules in the gas. The first is a precursor for atomic layer or chemical vapour deposition, a fragment of one or the product of its earlier exchanges, and the other a co-reactant, etchant, by-product or radical that it may meet. Such reactions run where doses overlap, and are only analogues of those on a surface. The reaction was listed by rule, so the same pair may react faster in another way, and its molecules may never have been made. Each is taken as a monomer, though some, such as BH3 and many of Al's, dimerise. Formulas show which atoms are joined, and no multiple bonds.", "method": {"program": "PySCF 2.15.1, in Gaussian basis sets with density fitting. Elements beyond Kr have scalar-relativistic core potentials, and lighter ones no relativity.", "search": "The learned potential OrbMol-v2 searched each molecule's shapes, conformers and spins. It sought the path from random guesses with the bonds half made, and by drawing the free molecules together, and followed each saddle down on both sides. Isomers of one complex are taken to interconvert freely.", "structures": "The lowest few forms of each molecule and the lowest path's saddles were relaxed in ωB97X-D3(BJ), in def2-TZVP with def2-SVP on C and H. So were that path's intermediates, and the reactants' complex and the deepest one where the potential binds them by over 34 kJ/mol, in one whole spin. That functional also gave the harmonic vibrations (by finite differences), the dipoles, the Mayer bond orders and the Hirshfeld charges, whose free atoms are spherical, spin-restricted Hartree–Fock ones.", "energies": "Single points on those structures in def2-TZVPD, with no counterpoise correction. ωB97M-V is the main method, and each molecule has the spin that is lowest in it. Open shells are unrestricted, and so is a singlet saddle, pair's complex or molecule with a partly filled d shell, where ωB97X-D3(BJ) finds that lower. Those states were tested for stability only in that functional, from which the others start. The d⁰ molecules of Cr, Ru and Os were tested too, unless a doubt says otherwise, but are taken as open shells only where all four functionals prefer that by 8 kJ/mol or more, since exact exchange favours it. Other singlet molecules are restricted and untested. r²SCAN has no exact exchange, and usually puts barriers too low. Spin–orbit coupling is left out, but for the levels of free O, OH and halogen atoms, which are from separate first-order PBE0 runs in our DFT code.", "thermal_terms": "Ideal gases at 1 bar, of rigid rotors with unscaled harmonic vibrations, each in one conformer. The entropy of modes under about 100 cm⁻¹ is damped by Grimme's formula. All the methods share these terms.", "rates": "Transition-state theory from the free reactants over each saddle, with Eckart's tunnelling. That is in series with their meeting, as hard spheres 5 Å across, and with the products' parting, by detailed balance with such a meeting (or for a single product, with its falling apart at kT/h). They're forward rates, in the limit of high pressure, with any complex in a steady state. An error of 10 kJ/mol changes one eightfold at 300 °C. The shared entropies' error can be tenfold too, and isn't in the spread."}, "known_errors": ["Against measurements on small molecules, ωB97M-V missed three of our five marks. Its reaction enthalpies are off by 7 kJ/mol on average (8%) in 27 cases with no transition metal, which passed, and by 20 (24%) in 14 with one, which missed. Its 16 rates of abstraction are off threefold on average, which passed. Its 12 other rates are off twentyfold, and their changes between like cases by 106%, which missed. The worst are its only two of transition metals: Ti(NMe2)4 with NH3 is ten million times too slow, for no known reason, and Fe(CO)4 with H2, which changes spin, 20,000 times too fast. Its 20 activation energies are off by 7 kJ/mol (42%), which missed. In that order CCSD(T), which lacks that Ti case, is off by 6%, 16%, elevenfold, eightfold and 21%. Four more cases have no calculated rate. Nearly all the rates are of silanes and germanes, and none is of Mo, W, Ru, Rh or Ir, nor of an exchange between centres, a silylation, an addition to an oxo or a transfer of O.", "In 47 random cases with a rate, most of them small, a separate search from other random starts gave one over ten times higher in 1 (2%), by 300,000 times, and over ten times lower in 2.", "DFT refines only the potential's lowest saddle for a stage, unless that fails. "], "molecules": {"Ru(EtCp)(dmpd)": {"spin": "singlet", "reacting_bonds": ["Ru–C 2.18 Å, order 0.47; summed over that group's 5 donor atoms, 2.23"], "charges_e": ["Ru +0.34"], "dipole_D": 1.03, "symmetry_number": 1}, "N2H4": {"spin": "singlet", "reacting_bonds": ["H–N 1.02 Å, order 0.99"], "dipole_D": 2.04, "symmetry_number": 2}, "Ru(NH2NH)(dmpd)": {"spin": "singlet", "reacting_bonds": ["Ru–N 1.95 Å, order 0.77; summed over that group's 2 donor atoms, 1.17"], "charges_e": ["Ru +0.34"], "dipole_D": 2.68, "symmetry_number": 1}, "EtCpH": {"spin": "singlet", "reacting_bonds": ["H–C 1.11 Å, order 0.92"], "dipole_D": 0.76, "symmetry_number": 1}}, "reaction_enthalpy_at_298_K_kJ_mol": {"ωB97M-V": 196.0, "PW6B95-D3(BJ)": 192.3, "PBE0-D3(BJ)": 187.9, "r²SCAN-D4": 170.6, "range": "25.4 kJ/mol, 14% of their mean size", "signs": "agree"}, "of_which_zero_point_kJ_mol": -4.3, "reaction_entropy_at_298_K_J_mol_K": 32.0, "ωB97M-V_reaction_free_energy_at_1_bar_kJ_mol": {"100 °C": 184.0, "200 °C": 180.6, "300 °C": 177.2, "400 °C": 173.8}, "paths": [{"whole_spin": "singlet", "tries": 248, "path": "The lowest found. A lower one may exist.", "stages": [{"saddle_between": "the reactants' complex and the products' complex, by descents on the potential, whose saddle is like this one", "imaginary_mode_cm-1": "1509i", "enthalpy_over_the_free_reactants_at_298_K_kJ_mol": {"ωB97M-V": 159.0, "PW6B95-D3(BJ)": 157.0, "PBE0-D3(BJ)": 137.3, "r²SCAN-D4": 113.9, "range": "45.1 kJ/mol, 32% of their mean size", "signs": "agree"}, "of_which_zero_point_kJ_mol": -8.6, "entropy_at_298_K_J_mol_K": -184.8, "parting": ["Ru–C 2.46 Å, order 0.37; summed over that group's 5 donor atoms, 0.80", "H–N 1.31 Å, order 0.37"], "forming": ["Ru–N 2.05 Å, order 0.52; summed over that group's 2 donor atoms, 0.96", "H–C 1.39 Å, order 0.53"], "charge_on_the_first_reactants_atoms_e": -0.16, "structure_Å": "Ru 0.00 0.00 0.00; C 0.38 -1.74 1.18; H 0.58 -2.70 0.69; H -0.36 -1.81 1.98; C 1.51 -0.87 1.25; C 2.87 -1.38 0.83; H 3.33 -1.90 1.69; H 3.55 -0.57 0.53; H 2.80 -2.10 0.01; C 1.41 0.53 1.58; H 2.33 1.11 1.47; C 0.20 1.26 1.69; C -1.06 0.57 1.72; H -1.94 1.23 1.62; H -1.23 -0.23 2.44; C 0.27 2.77 1.64; H 0.25 3.19 2.66; H -0.61 3.18 1.10; H 1.18 3.13 1.13; C -1.86 0.91 -4.91; H -2.21 -0.12 -4.75; H -2.30 1.27 -5.85; H -2.28 1.53 -4.09; C -0.33 0.99 -4.93; H -0.01 2.03 -5.09; H 0.04 0.42 -5.80; C 0.33 0.45 -3.69; C 1.21 1.12 -2.87; H 1.53 2.16 -2.98; C 1.65 0.22 -1.81; H 2.51 0.42 -1.17; C 1.04 -1.02 -2.03; H 1.32 -1.97 -1.58; C 0.11 -0.89 -3.15; H -0.14 -1.74 -3.79; N -1.59 -0.30 -1.25; H -1.01 -0.71 -2.36; H -2.54 -0.49 -0.93; N -1.30 1.10 -1.20; H -2.05 1.67 -0.82; H -0.96 1.43 -2.10"}], "lowest_complexes_found": [{"what": "the products' complex", "enthalpy_over_the_free_reactants_at_298_K_kJ_mol": {"ωB97M-V": 97.7, "PW6B95-D3(BJ)": 98.0, "PBE0-D3(BJ)": 81.8, "r²SCAN-D4": 55.1, "range": "42.9 kJ/mol, 52% of their mean size", "signs": "agree"}, "entropy_at_298_K_J_mol_K": -187.5, "parting": ["Ru–C 2.19 Å, order 0.63; summed over that group's 5 donor atoms, 1.27", "H–N 2.38 Å, order 0.00"], "forming": ["Ru–N 2.04 Å, order 0.54; summed over that group's 2 donor atoms, 1.25", "H–C 1.10 Å, order 0.89"], "charge_on_the_first_reactants_atoms_e": -0.01}]}], "rates": {"°C": [100, 200, 300, 400], "log10_rate_constant_cm3_per_molecule_and_s": {"ωB97M-V": [-38.4, -33.5, -30.3, -28.0], "PW6B95-D3(BJ)": [-38.1, -33.3, -30.1, -27.9], "PBE0-D3(BJ)": [-35.4, -31.1, -28.4, -26.4], "r²SCAN-D4": [-32.2, -28.6, -26.2, -24.6], "range": [6.2, 4.9, 4.1, 3.4]}, "ωB97M-V_log10_chance_per_collision": [-29.0, -24.2, -21.0, -18.8], "ωB97M-V_limited_at_300_°C_by": "a saddle", "ωB97M-V_tunnelling_factor_at_the_highest_saddle": [1.0, 1.0, 1.0, 1.0]}, "doubts": ["Some of these results are doubtful; see the notes after them."], "notes_on_the_results": {"doubts": ["On the potential the singlet saddle's descent towards the reactants stops in a strained form, about 119 kJ/mol over them. The way between the two wasn't sought, so the barrier may be higher."]}, "run_times": ["search over shapes, conformers and spins, with the learned potential OrbMol-v2 (35 atoms): 311 s on 16 vCPUs (AMD EPYC).", "ωB97X-D3(BJ) relaxations and vibrations, and single points in four functionals, in PySCF (35 atoms): 7,988 s on 16 vCPUs (AMD EPYC).", "search over shapes, conformers and spins, with the learned potential OrbMol-v2, 3 runs (6 to 24 atoms): 16 to 177 s each on 4 vCPUs (AMD EPYC).", "ωB97X-D3(BJ) relaxations and vibrations, and single points in four functionals, in PySCF, 2 runs (6 to 17 atoms): 35 to 633 s each on 4 vCPUs (AMD EPYC).", "ωB97X-D3(BJ) relaxations and vibrations, and single points in four functionals, in PySCF (24 atoms): 7,422 s on 8 vCPUs (AMD EPYC).", "search for a reaction's path, with the learned potential OrbMol-v2, 2 runs (41 atoms): 2,998 to 4,441 s each on 16 vCPUs (AMD EPYC).", "ωB97X-D3(BJ) saddle search and vibrations, and single points in four functionals, in PySCF (41 atoms): 11,832 s on 16 vCPUs (AMD EPYC).", "ωB97X-D3(BJ) relaxation of a complex, its vibrations, and single points in four functionals, in PySCF (41 atoms): 9,798 s on 16 vCPUs (AMD EPYC)."]}